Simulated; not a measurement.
{"series": "Interstitials diffusing along the coincidence interface of IrAl(110) with Ta-terminated WC-type TaN(0001)", "what_changes": "the moving element", "about": "These values are gathered from the members' own records, and the series may have further members that aren't given here. A pair of members is compared in the methods that have both. The methods disagree on it if two put it in opposite orders, each by more than any stated margin, and it's otherwise too close to tell if one is within that margin. Signs are counted likewise. A percentage is null where the mean size is within the margin. Agreement between methods doesn't show that they're right.", "quantities": [{"quantity": "migration barrier in the easiest direction, in eV", "methods_and_checks": ["r²SCAN forms and saddles in the DFT code, from a learned potential's search, with the other methods as single points on those structures, scaled to their own lattices. They're at 0 K, with one defect in a small periodic cell. Each migration barrier counts from the lowest state in its own cell, so an interface that binds the mover can have a higher one than the crystal and still carry more. A migration barrier leaves out the cost of forming the defect. Antisites weren't sought beside a guest, while one of the host's own defects stands for any small group that was found with that atom less or more. Guests weren't tried inside the liner or cap. This sort missed its lab check, of activation energies along wires' interfaces. Differences between liners or caps were off by 0.39 eV, or 128% of their measured size. Real liners and caps are often amorphous, and ours are crystals."], "members": [{"member": "H as an interstitial", "r²SCAN": 0.74, "PBEsol": 0.67, "RPBE": 0.65}, {"member": "C as an interstitial", "r²SCAN": 2.43, "PBEsol": 2.45, "RPBE": 2.28}, {"member": "N as an interstitial", "r²SCAN": 1.87, "PBEsol": 1.7, "RPBE": 1.64}, {"member": "O as an interstitial", "r²SCAN": 2.87, "PBEsol": 2.46, "RPBE": 2.53}, {"member": "the Al interstitial", "r²SCAN": 1.82, "PBEsol": 1.67, "RPBE": 1.58}, {"member": "the Ir interstitial", "note": "For the Ir interstitial, at the interface: its route along [001] passes a form with an atom on another element's site, and such routes weren't sought systematically. For the Ir interstitial, at the interface: its highest hop along [001] moves 4 atoms at once, by 7.9 Å in all, in a cell only 9.9 Å wide, so its barrier may depend on that width.", "r²SCAN": 1.74, "PBEsol": 1.53, "RPBE": 1.46}], "agreement": {"margin": 0.05, "all methods": {"on_each_member's_sign": {"agree": 6, "disagree": 0}, "on_each_pair's_order": {"agree": 13, "disagree": 0, "too_close_to_tell": 2}}, "PBEsol against r²SCAN": {"on_each_member's_sign": {"agree": 6, "disagree": 0}, "on_each_pair's_order": {"agree": 13, "disagree": 0, "too_close_to_tell": 2}, "mean_difference": -0.165, "mean_absolute_difference_as_percent_of_the_mean_size": 9.0, "mean_absolute_difference_in_changes_between_members_as_percent_of_their_mean_size": 20.3}, "RPBE against r²SCAN": {"on_each_member's_sign": {"agree": 6, "disagree": 0}, "on_each_pair's_order": {"agree": 14, "disagree": 0, "too_close_to_tell": 1}, "mean_difference": -0.222, "mean_absolute_difference_as_percent_of_the_mean_size": 11.6, "mean_absolute_difference_in_changes_between_members_as_percent_of_their_mean_size": 12.9}}}, {"quantity": "segregation energy of the lowest state, in eV (negative where it's bound)", "methods_and_checks": [{"for": ["H as an interstitial"], "about": "r²SCAN forms and saddles in the DFT code, from a learned potential's search, with the other methods as single points on those structures, scaled to their own lattices. They're at 0 K, with one defect in a small periodic cell. Each migration barrier counts from the lowest state in its own cell, so an interface that binds the mover can have a higher one than the crystal and still carry more. A migration barrier leaves out the cost of forming the defect. Antisites weren't sought beside a guest, while one of the host's own defects stands for any small group that was found with that atom less or more. Guests weren't tried inside the liner or cap. This sort missed its lab check, of activation energies along wires' interfaces. Differences between liners or caps were off by 0.39 eV, or 128% of their measured size. Real liners and caps are often amorphous, and ours are crystals."}, {"for": ["C as an interstitial", "N as an interstitial", "O as an interstitial", "the Al interstitial", "the Ir interstitial"], "about": "r²SCAN forms and saddles in the DFT code, from a learned potential's search, with the other methods as single points on those structures, scaled to their own lattices. They're at 0 K, with one defect in a small periodic cell. Each migration barrier counts from the lowest state in its own cell, so an interface that binds the mover can have a higher one than the crystal and still carry more. A migration barrier leaves out the cost of forming the defect. Antisites weren't sought beside a guest, while one of the host's own defects stands for any small group that was found with that atom less or more. Guests weren't tried inside the liner or cap. This sort missed its lab check, of activation energies along wires' interfaces. Differences between liners or caps were off by 0.39 eV, or 128% of their measured size. Real liners and caps are often amorphous, and ours are crystals. The perfect crystal's energy, from which a segregation energy counts, is corrected to a cell of 432 sites, by r²SCAN's change there, in every method. "}], "members": [{"member": "H as an interstitial", "r²SCAN": -1.64, "PBEsol": -1.51, "RPBE": -1.42}, {"member": "C as an interstitial", "r²SCAN": -4.21, "PBEsol": -4.05, "RPBE": -3.78}, {"member": "N as an interstitial", "r²SCAN": -3.7, "PBEsol": -3.47, "RPBE": -3.22}, {"member": "O as an interstitial", "r²SCAN": -3.61, "PBEsol": -3.33, "RPBE": -3.15}, {"member": "the Al interstitial", "r²SCAN": -3.78, "PBEsol": -3.66, "RPBE": -3.35}, {"member": "the Ir interstitial", "note": "For the Ir interstitial, at the interface: its route along [001] passes a form with an atom on another element's site, and such routes weren't sought systematically. For the Ir interstitial, at the interface: its highest hop along [001] moves 4 atoms at once, by 7.9 Å in all, in a cell only 9.9 Å wide, so its barrier may depend on that width.", "r²SCAN": -3.41, "PBEsol": -3.24, "RPBE": -2.94}], "agreement": {"margin": 0.05, "all methods": {"on_each_member's_sign": {"agree": 6, "disagree": 0}, "on_each_pair's_order": {"agree": 15, "disagree": 0}}, "PBEsol against r²SCAN": {"on_each_member's_sign": {"agree": 6, "disagree": 0}, "on_each_pair's_order": {"agree": 15, "disagree": 0}, "mean_difference": 0.182, "mean_absolute_difference_as_percent_of_the_mean_size": 5.4, "mean_absolute_difference_in_changes_between_members_as_percent_of_their_mean_size": 7.9}, "RPBE against r²SCAN": {"on_each_member's_sign": {"agree": 6, "disagree": 0}, "on_each_pair's_order": {"agree": 15, "disagree": 0}, "mean_difference": 0.415, "mean_absolute_difference_as_percent_of_the_mean_size": 12.2, "mean_absolute_difference_in_changes_between_members_as_percent_of_their_mean_size": 10.3}}}, {"quantity": "migration barrier in the easiest direction less the perfect crystal's, in eV", "methods_and_checks": ["r²SCAN forms and saddles in the DFT code, from a learned potential's search, with the other methods as single points on those structures, scaled to their own lattices. They're at 0 K, with one defect in a small periodic cell. Each migration barrier counts from the lowest state in its own cell, so an interface that binds the mover can have a higher one than the crystal and still carry more. A migration barrier leaves out the cost of forming the defect. Antisites weren't sought beside a guest, while one of the host's own defects stands for any small group that was found with that atom less or more. Guests weren't tried inside the liner or cap. This sort missed its lab check, of activation energies along wires' interfaces. Differences between liners or caps were off by 0.39 eV, or 128% of their measured size. Real liners and caps are often amorphous, and ours are crystals."], "members": [{"member": "H as an interstitial", "r²SCAN": 0.18, "PBEsol": 0.11, "RPBE": 0.09}, {"member": "C as an interstitial", "r²SCAN": 2.2, "PBEsol": 2.23, "RPBE": 2.13}, {"member": "N as an interstitial", "r²SCAN": 1.39, "PBEsol": 1.21, "RPBE": 1.2}, {"member": "O as an interstitial", "r²SCAN": 2.61, "PBEsol": 2.17, "RPBE": 2.29}, {"member": "the Al interstitial", "r²SCAN": 1.23, "PBEsol": 1.17, "RPBE": 1.07}, {"member": "the Ir interstitial", "note": "For the Ir interstitial, at the interface: its route along [001] passes a form with an atom on another element's site, and such routes weren't sought systematically. For the Ir interstitial, at the interface: its highest hop along [001] moves 4 atoms at once, by 7.9 Å in all, in a cell only 9.9 Å wide, so its barrier may depend on that width.", "r²SCAN": 1.08, "PBEsol": 0.91, "RPBE": 0.89}], "agreement": {"margin": 0.05, "all methods": {"on_each_member's_sign": {"agree": 6, "disagree": 0}, "on_each_pair's_order": {"agree": 13, "disagree": 1, "too_close_to_tell": 1}}, "PBEsol against r²SCAN": {"on_each_member's_sign": {"agree": 6, "disagree": 0}, "on_each_pair's_order": {"agree": 13, "disagree": 1, "too_close_to_tell": 1}, "mean_difference": -0.148, "mean_absolute_difference_as_percent_of_the_mean_size": 10.9, "mean_absolute_difference_in_changes_between_members_as_percent_of_their_mean_size": 17.9}, "RPBE against r²SCAN": {"on_each_member's_sign": {"agree": 6, "disagree": 0}, "on_each_pair's_order": {"agree": 15, "disagree": 0}, "mean_difference": -0.17, "mean_absolute_difference_as_percent_of_the_mean_size": 11.7, "mean_absolute_difference_in_changes_between_members_as_percent_of_their_mean_size": 10.1}}}, {"quantity": "activation energy of that mover's dilute flux in the easiest direction less the perfect crystal's, in eV (with the segregation energy counted)", "methods_and_checks": [{"for": ["H as an interstitial"], "about": "r²SCAN forms and saddles in the DFT code, from a learned potential's search, with the other methods as single points on those structures, scaled to their own lattices. They're at 0 K, with one defect in a small periodic cell. Each migration barrier counts from the lowest state in its own cell, so an interface that binds the mover can have a higher one than the crystal and still carry more. A migration barrier leaves out the cost of forming the defect. Antisites weren't sought beside a guest, while one of the host's own defects stands for any small group that was found with that atom less or more. Guests weren't tried inside the liner or cap. This sort missed its lab check, of activation energies along wires' interfaces. Differences between liners or caps were off by 0.39 eV, or 128% of their measured size. Real liners and caps are often amorphous, and ours are crystals."}, {"for": ["C as an interstitial", "N as an interstitial", "O as an interstitial", "the Al interstitial", "the Ir interstitial"], "about": "r²SCAN forms and saddles in the DFT code, from a learned potential's search, with the other methods as single points on those structures, scaled to their own lattices. They're at 0 K, with one defect in a small periodic cell. Each migration barrier counts from the lowest state in its own cell, so an interface that binds the mover can have a higher one than the crystal and still carry more. A migration barrier leaves out the cost of forming the defect. Antisites weren't sought beside a guest, while one of the host's own defects stands for any small group that was found with that atom less or more. Guests weren't tried inside the liner or cap. This sort missed its lab check, of activation energies along wires' interfaces. Differences between liners or caps were off by 0.39 eV, or 128% of their measured size. Real liners and caps are often amorphous, and ours are crystals. The perfect crystal's energy, from which a segregation energy counts, is corrected to a cell of 432 sites, by r²SCAN's change there, in every method. "}], "members": [{"member": "H as an interstitial", "r²SCAN": -1.46, "PBEsol": -1.4, "RPBE": -1.33}, {"member": "C as an interstitial", "r²SCAN": -2.01, "PBEsol": -1.81, "RPBE": -1.65}, {"member": "N as an interstitial", "r²SCAN": -2.31, "PBEsol": -2.26, "RPBE": -2.03}, {"member": "O as an interstitial", "r²SCAN": -1.0, "PBEsol": -1.16, "RPBE": -0.86}, {"member": "the Al interstitial", "r²SCAN": -2.55, "PBEsol": -2.49, "RPBE": -2.27}, {"member": "the Ir interstitial", "note": "For the Ir interstitial, at the interface: its route along [001] passes a form with an atom on another element's site, and such routes weren't sought systematically. For the Ir interstitial, at the interface: its highest hop along [001] moves 4 atoms at once, by 7.9 Å in all, in a cell only 9.9 Å wide, so its barrier may depend on that width.", "r²SCAN": -2.33, "PBEsol": -2.33, "RPBE": -2.05}], "agreement": {"margin": 0.05, "all methods": {"on_each_member's_sign": {"agree": 6, "disagree": 0}, "on_each_pair's_order": {"agree": 14, "disagree": 0, "too_close_to_tell": 1}}, "PBEsol against r²SCAN": {"on_each_member's_sign": {"agree": 6, "disagree": 0}, "on_each_pair's_order": {"agree": 14, "disagree": 0, "too_close_to_tell": 1}, "mean_difference": 0.035, "mean_absolute_difference_as_percent_of_the_mean_size": 4.5, "mean_absolute_difference_in_changes_between_members_as_percent_of_their_mean_size": 18.7}, "RPBE against r²SCAN": {"on_each_member's_sign": {"agree": 6, "disagree": 0}, "on_each_pair's_order": {"agree": 14, "disagree": 0, "too_close_to_tell": 1}, "mean_difference": 0.245, "mean_absolute_difference_as_percent_of_the_mean_size": 12.6, "mean_absolute_difference_in_changes_between_members_as_percent_of_their_mean_size": 14.7}}}]}